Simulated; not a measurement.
{"reaction": "Al(CH3CH(CH3)O)(CH3)2 + Si(OCH3)(OSiH3)3 → Al(CH3O)(CH3)2 + Si(OSiH3)3(OCH(CH3)2)", "site": "Si(OCH3)(OSiH3)3 stands for a methoxy group. The surface is silica.", "what": "Exchange. It breaks Al–O and Si–O, and makes Al–O and Si–O.", "abbreviations": {"CH3CH(CH3)O": "isopropoxide"}, "about": "In area-selective deposition, unwanted growth often starts at a few sites or flaws of the surface that should stay bare. This is one first reaction at such a site, of a precursor, a fragment of one, an inhibitor, a co-reactant or a by-product. The second reactant is a small molecule that stands for one site of a surface, and its other groups only cap the bonds that would go on into the solid. It's free in the gas, so it lacks the solid's stiffness, crowding and neighbouring sites, and a cap that bends round and binds can set a value or a trend. Each molecule is taken as a monomer, though some dimerise, as many of Al's do. The entropies and rates are those of two free molecules, so they don't give a chance of sticking to a surface. The reaction was listed by rule, so the same pair may react faster in another way, and its molecules may never have been made. A complex may be held by a cap, and needn't be the lowest. Formulas show which atoms were joined at the start, and no multiple bonds.", "method": {"program": "PySCF 2.15.1, in Gaussian basis sets with density fitting. Elements beyond Kr have scalar-relativistic core potentials, and lighter ones no relativity.", "search": "The learned potential OrbMol-v2 searched each molecule's shapes, conformers and spins. It sought the path from random guesses with the bonds half made, and by drawing the free molecules together, and followed each saddle down on both sides. Isomers of one complex are taken to interconvert freely.", "structures": "The lowest few forms of each molecule and the lowest path's saddles were relaxed in ωB97X-D3(BJ), in def2-TZVP with def2-SVP on C and H. So were that path's intermediates, and the reactants' complex and the deepest one where the potential binds them by over 34 kJ/mol, in one whole spin. That functional also gave the harmonic vibrations (by finite differences), the dipoles, the Mayer bond orders and the Hirshfeld charges, whose free atoms are spherical, spin-restricted Hartree–Fock ones.", "energies": "Single points on those structures in def2-TZVPD, with no counterpoise correction. ωB97M-V is the main method, and each molecule has the spin that is lowest in it. Open shells are unrestricted, and so is a singlet saddle, pair's complex or molecule with a partly filled d shell, where ωB97X-D3(BJ) finds that lower. Those states were tested for stability only in that functional, from which the others start. The d⁰ molecules of Cr, Ru and Os were tested too, unless a doubt says otherwise, but are taken as open shells only where all four functionals prefer that by 8 kJ/mol or more, since exact exchange favours it. Other singlet molecules are restricted and untested. r²SCAN has no exact exchange, and usually puts barriers too low. Spin–orbit coupling is left out, but for the levels of free O, OH and halogen atoms, which are from separate first-order PBE0 runs in our DFT code.", "thermal_terms": "Ideal gases at 1 bar, of rigid rotors with unscaled harmonic vibrations, each in one conformer. The entropy of modes under about 100 cm⁻¹ is damped by Grimme's formula. All the methods share these terms.", "rates": "Transition-state theory from the free reactants over each saddle, with Eckart's tunnelling. That is in series with their meeting, as hard spheres 5 Å across, and with the products' parting, by detailed balance with such a meeting (or for a single product, with its falling apart at kT/h). They're forward rates, in the limit of high pressure, with any complex in a steady state. An error of 10 kJ/mol changes one eightfold at 300 °C. The shared entropies' error can be tenfold too, and isn't in the spread."}, "known_errors": ["Against measurements on small molecules, ωB97M-V missed three of our five marks. Its reaction enthalpies are off by 7 kJ/mol on average (8%) in 27 cases with no transition metal, which passed, and by 20 (24%) in 14 with one, which missed. Its 16 rates of abstraction are off threefold on average, which passed. Its 12 other rates are off twentyfold, and their changes between like cases by 106%, which missed. The worst are its only two of transition metals: Ti(NMe2)4 with NH3 is ten million times too slow, for no known reason, and Fe(CO)4 with H2, which changes spin, 20,000 times too fast. Its 20 activation energies are off by 7 kJ/mol (42%), which missed. In that order CCSD(T), which lacks that Ti case, is off by 6%, 16%, elevenfold, eightfold and 21%. Four more cases have no calculated rate. Nearly all the rates are of silanes and germanes, and none is of Mo, W, Ru, Rh or Ir, nor of an exchange between centres, a silylation, an addition to an oxo or a transfer of O.", "In 47 random cases with a rate, most of them small, a separate search from other random starts gave one over ten times higher in 1 (2%), by 300,000 times, and over ten times lower in 2.", "DFT refines only the potential's lowest saddle for a stage, unless that fails. ", "No site's model was checked against a measurement on a surface. So a small difference between two sites may be chance."], "molecules": {"Al(CH3CH(CH3)O)(CH3)2": {"spin": "singlet", "reacting_bonds": ["Al–O 1.70 Å, order 1.14"], "charges_e": ["Al +0.61"], "dipole_D": 0.99, "symmetry_number": 1}, "Si(OCH3)(OSiH3)3": {"spin": "singlet", "reacting_bonds": ["Si–O 1.62 Å, order 1.24"], "charges_e": ["Si +0.60"], "dipole_D": 1.13, "symmetry_number": 1}, "Al(CH3O)(CH3)2": {"spin": "singlet", "reacting_bonds": ["Al–O 1.70 Å, order 1.14"], "charges_e": ["Al +0.62"], "dipole_D": 1.07, "symmetry_number": 1}, "Si(OSiH3)3(OCH(CH3)2)": {"spin": "singlet", "reacting_bonds": ["Si–O 1.62 Å, order 1.22"], "charges_e": ["Si +0.60"], "dipole_D": 1.75, "symmetry_number": 1}}, "reaction_enthalpy_at_298_K_kJ_mol": {"ωB97M-V": -2.9, "PW6B95-D3(BJ)": -3.9, "PBE0-D3(BJ)": -2.9, "r²SCAN-D4": -2.2, "range": "1.7 kJ/mol, of values near zero", "signs": "agree"}, "of_which_zero_point_kJ_mol": 0.7, "reaction_entropy_at_298_K_J_mol_K": -22.1, "ωB97M-V_reaction_free_energy_at_1_bar_kJ_mol": {"100 °C": 5.1, "200 °C": 6.8, "300 °C": 8.6, "400 °C": 10.2}, "paths": [{"whole_spin": "singlet", "tries": 124, "path": "The lowest found. A lower one may exist.", "stages": [{"no_barrier": "On the potential the free reactants can fall together into an intermediate with both the old and the new bonds with no barrier. ωB97X-D3(BJ) single points at 25 places on that approach, from +5 to -132 kJ/mol over those molecules in their lowest spins, show none over 4 kJ/mol, though one between two of them wouldn't show, and that functional and basis tend to bind more than ωB97M-V does."}, {"no_barrier": "On the potential the free products can fall together into an intermediate with both the old and the new bonds with no barrier. ωB97X-D3(BJ) single points at 22 places on that approach, from +5 to -137 kJ/mol over those molecules in their lowest spins, show none over 4 kJ/mol, though one between two of them wouldn't show, and that functional and basis tend to bind more than ωB97M-V does."}], "lowest_complexes_found": [{"what": "an intermediate with both the old and the new bonds", "enthalpy_over_the_free_reactants_at_298_K_kJ_mol": {"ωB97M-V": -118.5, "PW6B95-D3(BJ)": -121.6, "PBE0-D3(BJ)": -114.1, "r²SCAN-D4": -113.0, "range": "8.6 kJ/mol, 7% of their mean size", "signs": "agree"}, "entropy_at_298_K_J_mol_K": -274.2, "parting": ["Al–O 1.88 Å, order 0.55", "Si–O 1.91 Å, order 0.63"], "forming": ["Al–O 1.83 Å, order 0.66", "Si–O 1.74 Å, order 0.80"], "charge_on_the_first_reactants_atoms_e": 0.13}, {"what": "the products' complex", "enthalpy_over_the_free_reactants_at_298_K_kJ_mol": {"ωB97M-V": -111.7, "PW6B95-D3(BJ)": -113.1, "PBE0-D3(BJ)": -104.6, "r²SCAN-D4": -105.9, "range": "8.5 kJ/mol, 8% of their mean size", "signs": "agree"}, "entropy_at_298_K_J_mol_K": -259.4, "parting": ["Al–O 1.93 Å, order 0.48", "Si–O 2.87 Å, order 0.00"], "forming": ["Al–O 1.77 Å, order 0.79", "Si–O 1.68 Å, order 0.93"], "charge_on_the_first_reactants_atoms_e": 0.1}, {"what": "the reactants' complex", "enthalpy_over_the_free_reactants_at_298_K_kJ_mol": {"ωB97M-V": -104.1, "PW6B95-D3(BJ)": -108.1, "PBE0-D3(BJ)": -96.1, "r²SCAN-D4": -97.1, "range": "12.0 kJ/mol, 12% of their mean size", "signs": "agree"}, "entropy_at_298_K_J_mol_K": -261.1, "parting": ["Al–O 1.76 Å, order 0.84", "Si–O 1.68 Å, order 0.95"], "forming": ["Al–O 1.95 Å, order 0.45", "Si–O 2.97 Å, order 0.00"], "charge_on_the_first_reactants_atoms_e": -0.18}]}], "rates": {"no_saddle": "The methods enter only by the reaction's free energy, so their agreement says nothing of the rate's error.", "°C": [100, 200, 300, 400], "log10_rate_constant_cm3_per_molecule_and_s": {"ωB97M-V": [-10.4, -10.3, -10.3, -10.3], "PW6B95-D3(BJ)": [-10.2, -10.2, -10.2, -10.2], "PBE0-D3(BJ)": [-10.3, -10.3, -10.3, -10.3], "r²SCAN-D4": [-10.4, -10.4, -10.4, -10.3], "range": [0.2, 0.2, 0.2, 0.1]}, "ωB97M-V_log10_chance_per_collision": [-0.8, -0.8, -0.8, -0.8], "ωB97M-V_limited_at_300_°C_by": "the products' parting, so this is only a ceiling, and the need to line up can make the real rate far lower"}, "doubts": ["Some of these results are doubtful; see the notes after them."], "notes_on_the_results": {"doubts": ["The pair has a bound form at -118 kJ/mol in ωB97M-V, far under both the free reactants and the products. Unless only a cap holds that, the molecule may stay on the site instead, or react in another way."]}, "run_times": ["search over shapes, conformers and spins, with the learned potential OrbMol-v2, 3 runs (14 to 21 atoms): 43 to 102 s each on 4 vCPUs (AMD EPYC).", "ωB97X-D3(BJ) relaxations and vibrations, and single points in four functionals, in PySCF, 2 runs (14 to 20 atoms): 233 to 726 s each on 8 vCPUs (AMD EPYC).", "ωB97X-D3(BJ) relaxations and vibrations, and single points in four functionals, in PySCF, 2 runs (21 to 27 atoms): 1,387 to 3,395 s each on 16 vCPUs (AMD EPYC).", "search over shapes, conformers and spins, with the learned potential OrbMol-v2 (27 atoms): 177 s on 16 vCPUs (AMD EPYC).", "search for a reaction's path, with the learned potential OrbMol-v2 (41 atoms): 3,430 s on 16 vCPUs (AMD EPYC).", "ωB97X-D3(BJ) single points along a path, in PySCF, 2 runs (41 atoms): 1,693 to 1,702 s each on 32 vCPUs (AMD EPYC, Intel Xeon).", "ωB97X-D3(BJ) relaxation of a complex, its vibrations, and single points in four functionals, in PySCF, 3 runs (41 atoms): 8,461 to 11,949 s each on 32 vCPUs (AMD EPYC)."]}